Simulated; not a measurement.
{"material": "P-3m1 Sc₂C(01-11) on Pmn2₁ AgCd₂GaS₄(100)", "family": "metals on semiconductors and insulators", "design": {"substrate": "AgCd2GaS4", "film": "Sc2C", "fit": 1}, "method": "One abrupt interface between two stoichiometric slabs in vacuum, at 0 K, with the film strained to the substrate. Indices are on the axes of each space group's standard setting. Each crystal was relaxed beforehand in r²SCAN+rVV10 in VASP. The learned potential PET-MAD ranked its faces and endings, and with D3 chose the arrangement, and but for magnetic metals and some other magnets set the film's thinning and inner displacements and each slab's far face, which DFT holds as they are. r²SCAN+rVV10 in our DFT code (PAW, 480 eV, dipole correction) relaxed up to 6 Å on each side of the interface, and the same atoms of each slab alone, for up to three pairs of endings. The values are those of the pair with the highest work of separation less the cost of its two cuts, which is the potential's less what the bare slabs gain in DFT. Band edges are those of the unstrained bulk crystals in HSE06, plus any spin–orbit shift from r²SCAN in VASP, lined up by the atoms' potentials in each slab's middle, and followed to the interface along any field there.", "check_against_measurements": {"summary": "The barriers were compared with published measurements on 249 pairs, whatever face was measured and with a pair's two barriers related by its measured gap, and were 0.45 eV off for electrons and 0.53 for holes (root mean square), with the largest misses on wide gaps. Their differences between two substrates under one metal beat predicting none, though for electrons only narrowly without the gaps of over 5 eV, but those between two metals on one substrate didn't: they were 0.44 eV off against 0.38, though 70% of those measured at 0.2 eV or more had the right sign. The works were compared with those of 62 pairs, mostly from liquid drops on ceramics or glass and then raised by 28% (the median by which the solid metals' calculated surface energies exceed their liquids' measured surface tensions), and were 0.76 J/m² too high on average, most of all on nitrides, SiC and diamond, and their differences were worse than predicting none (1.04 against 0.54 J/m²). The dipole is unchecked. Where two metals' barriers were calculated to differ by 0.65 eV or more, the measured difference was typically a third of that, so a ranking of metals is the calculation's, and may not hold in real contacts. The 25 electron barriers that were calculated at 0.6 eV or less, with 1.5 eV or more for holes, were 0.5 eV too low on average. About a fifth of the library was added after this comparison: most of its magnets, ordered alloys and semimetals, every crystal of over 24 atoms, and those with Pr, Nd or a noble gas. Eleven electron barriers with those metals, seven of them Cr's, were then 0.77 eV off, or 0.43 without Cr on BN, which was 2.2 eV too low. Three more were stopped unfinished.", "properties": {"electron barrier": {"bar": "missed, with an error in a change of substrate of 0.63 eV, against a bar of 0.40 and 1.31 for predicting no change", "least_change_taken_as_resolved": "0.65 eV"}, "hole barrier": {"bar": "missed, with an error in a change of substrate of 0.80 eV, against a bar of 0.40 and 1.71 for predicting no change", "least_change_taken_as_resolved": "0.8 eV"}}, "failed": {"a barrier's change between two metals on one substrate": "an error of 0.44 eV, against a bar of 0.40 and 0.38 for predicting no change", "work of separation": "an error in a change of 1.04 J/m², against a bar of 0.45 and 0.54 for predicting no change"}}, "known_limit": "Against measurements of liquid metals on crystals with a gap, this method's works of separation did worse than predicting no change. They are those of ideal, clean faces, and can be many times the measured ones, above all on diamond, SiC and nitrides.", "warnings": ["Nothing tests how far the two crystals would react in time, or whether this interface could be grown. Other faces, endings or oxygen contents can give very different values."], "caution": "Some of these results are doubtful; see the notes after them.", "substrate": {"formula": "AgCd2GaS4", "space_group": "Pmn2_1", "lattice_lengths_A": [8.135, 6.902, 6.609], "face": "(100)", "cells_in_the_ending": 1, "outer_planes_before_relaxing": "AgGaS₂, Cd₂S₂ at 2.0 Å", "on_the_relaxed_bare_face": "each element's outermost atom lies at a depth of 0.0 Å for S, 0.7 Å for Ag, 0.7 Å for Ga and 2.1 Å for Cd", "hse06_gap_eV": 2.23, "r2scan_rvv10_gap_without_spin_orbit_coupling_eV": 1.56, "spin_orbit_coupling_included": true, "bare_ionisation_energy_eV": 6.6, "bare_electron_affinity_eV": 4.37}, "film": {"formula": "Sc2C", "space_group": "P-3m1", "lattice_lengths_A": [3.322, 3.322, 5.645], "face": "(01-11)", "cells_in_the_ending": 1, "outer_planes_before_relaxing": "ScC, Sc at 0.6 Å, ScC at 2.7 Å", "on_the_relaxed_bare_face": "each element's outermost atom lies at a depth of 0.0 Å for Sc and 0.2 Å for C", "note": "The lattice lengths are the unstrained crystal's, and the bare levels the strained film's.", "bare_work_function_eV": 3.14}, "fit": "4 cells of Sc₂C(01-11) on 2 of AgCd₂GaS₄(100), with [2-1-10] along [010], in 91.2 Å² and 156 atoms; the film is strained by +4.3% and +3.9% in the plane and −2.3% along its normal", "values": {"electron_barrier_eV": 0.0, "hole_barrier_eV": 2.23, "work_of_separation_J_per_m2": 2.41, "shortest_distance_across_A": 1.97, "interface_dipole_eV": -1.24}, "standard_errors": {"electron_barrier_eV": 0.2, "hole_barrier_eV": 0.2, "interface_dipole_eV": 0.2}, "definitions": {"electron_barrier_eV": "The substrate's conduction edge less the Fermi level.", "hole_barrier_eV": "The Fermi level less the substrate's valence edge.", "work_of_separation_J_per_m2": "The energy to part the interface into two relaxed slabs, with the film still strained.", "shortest_distance_across_A": "The shortest distance between an atom of the substrate and one of the film.", "interface_dipole_eV": "How far joining raises the film's levels against the substrate's, from where a common vacuum level puts them.", "standard_errors": "Rough allowances for tied endings, a field in a slab, charge in r²SCAN's bands or a semimetal's gap on the k-mesh. They aren't statistical, and leave out the method's own error."}, "search": ["the learned potential PET-MAD, with D3's dispersion, relaxed 32 placings of 2 pairs of endings, and has a work of separation of 2.55 J/m² for this one", "AgCd₂GaS₄ ends, before relaxing and in one cell of its face, in AgGaS₂, Cd₂S₂ at 2.0 Å", "Sc₂C ends, before relaxing and in one cell of its face, in ScC, Sc at 0.6 Å, ScC at 2.7 Å"], "other_endings": [], "bonding": "shortest distance across 1.97 Å (C–Ga, the film's atom first); contacts within 1.17 times their covalent radii and 0.7 Å of both atoms' shortest: C–Ga 2.2 per nm² at 1.97–1.99 Å, C–Ag 2.2 per nm² at 2.19–2.22 Å, Sc–S 18.6 per nm² at 2.39–2.92 Å, Sc–Ag 1.1 per nm² at 2.90 Å", "structure": {"cell_A": [[0.0, 6.902, 0.0], [-13.218, 0.0, 0.0], [0.0, 0.0, 48.0]], "symbols": "S Cd Cd S Ag Ga S S S Cd Cd S Ag Ga S S S Cd Cd S Ag Ga S S S Cd Cd S Ag Ga S S S Cd Cd S Ag Ga S S S Cd Cd S Ag Ga S S S Cd Cd S Ag Ga S S S Cd Cd S Ag Ga S S S Cd Cd S Ag Ga S S S Cd Cd S Ag Ga S S S Cd Cd S Ag Ga S S S Cd Cd S Ag Ga S S Sc C Sc Sc C Sc Sc C Sc Sc C Sc Sc C Sc Sc C Sc Sc C Sc Sc C Sc Sc C Sc Sc C Sc Sc C Sc Sc C Sc Sc C Sc Sc C Sc Sc C Sc Sc C Sc Sc C Sc Sc C Sc Sc C Sc Sc C Sc", "substrate_atoms": 96, "positions_from_the_learned_potential_A": [[-3.92, 4.9, 6.87], [-3.07, 2.83, 7.79], [-6.15, 4.5, 7.72], [-0.67, 2.27, 7.42], [-3.38, 5.63, 9.21], [-6.56, 1.25, 9.31], [-0.77, 6.01, 9.32], [-4.27, 1.21, 9.3], [-0.72, 2.26, 11.22], [-6.58, 4.69, 11.32], [-3.26, 2.22, 11.38], [-4.03, 4.65, 11.48], [-6.6, 1.11, 13.38], [-3.29, 5.69, 13.38], [-4.07, 0.93, 13.38], [-1.02, 5.68, 13.38], [-4.04, 4.67, 15.28], [-3.27, 2.24, 15.39], [-6.58, 4.66, 15.44], [-0.74, 2.24, 15.55], [-3.3, 5.79, 17.45], [-6.6, 1.21, 17.45], [-0.76, 5.97, 17.45], [-4.32, 1.23, 17.45], [-0.74, 2.24, 19.35], [-6.58, 4.66, 19.46], [-3.27, 2.24, 19.51], [-4.04, 4.67, 19.62], [-6.6, 1.11, 21.52], [-3.29, 5.69, 21.52], [-4.07, 0.93, 21.52], [-1.02, 5.68, 21.52], [-4.04, 4.67, 23.41], [-3.27, 2.24, 23.53], [-6.58, 4.66, 23.57], [-0.74, 2.24, 23.69], [-3.34, 6.09, 25.31], [-6.62, 1.2, 25.6], [-0.83, 6.07, 25.49], [-4.38, 1.43, 25.59], [-0.7, 2.17, 27.54], [-6.84, 4.65, 27.66], [-3.07, 1.41, 27.76], [-4.23, 4.8, 27.46], [-4.5, 3.21, 29.21], [-3.9, 6.32, 29.18], [-1.27, 2.65, 31.37], [-1.37, 5.8, 29.77], [-10.53, 4.9, 6.87], [-9.68, 2.83, 7.79], [-12.76, 4.5, 7.72], [-7.28, 2.27, 7.42], [-9.98, 5.63, 9.21], [-13.17, 1.25, 9.31], [-7.38, 6.01, 9.32], [-10.88, 1.21, 9.3], [-7.33, 2.26, 11.22], [-13.18, 4.69, 11.32], [-9.87, 2.22, 11.38], [-10.64, 4.65, 11.48], [-13.21, 1.11, 13.38], [-9.9, 5.69, 13.38], [-10.68, 0.93, 13.38], [-7.63, 5.68, 13.38], [-10.65, 4.67, 15.28], [-9.88, 2.24, 15.39], [-13.19, 4.66, 15.44], [-7.35, 2.24, 15.55], [-9.91, 5.79, 17.45], [-13.21, 1.21, 17.45], [-7.37, 5.97, 17.45], [-10.93, 1.23, 17.45], [-7.35, 2.24, 19.35], [-13.19, 4.66, 19.46], [-9.88, 2.24, 19.51], [-10.65, 4.67, 19.62], [-13.21, 1.11, 21.52], [-9.9, 5.69, 21.52], [-10.68, 0.93, 21.52], [-7.63, 5.68, 21.52], [-10.65, 4.67, 23.41], [-9.88, 2.24, 23.53], [-13.19, 4.66, 23.57], [-7.35, 2.24, 23.69], [-10.17, 5.67, 25.71], [-13.14, 1.28, 25.57], [-7.53, 5.96, 25.64], [-10.89, 1.26, 25.6], [-7.18, 2.05, 27.72], [-0.61, 4.72, 27.49], [-9.37, 0.85, 27.7], [-11.24, 4.28, 27.89], [-11.65, 1.7, 28.91], [-10.99, 6.11, 29.15], [-7.89, 2.27, 31.3], [-7.94, 5.8, 29.82], [-4.01, 6.89, 41.13], [-12.03, 6.89, 40.96], [-0.36, 1.71, 40.82], [-12.03, 6.89, 38.75], [-0.38, 1.72, 38.6], [-1.91, 6.89, 38.39], [-0.28, 1.72, 36.37], [-1.82, 6.89, 36.12], [-3.35, 1.71, 35.87], [-1.7, 6.77, 33.91], [-3.33, 1.41, 33.66], [-11.42, 2.01, 33.39], [-3.31, 1.3, 31.38], [-4.76, 2.91, 31.3], [-12.93, 0.46, 31.11], [-10.62, 5.16, 41.13], [-5.42, 5.16, 40.96], [-6.97, 6.89, 40.82], [-5.42, 5.17, 38.75], [-6.98, 6.89, 38.6], [-8.52, 5.16, 38.39], [-6.89, 6.89, 36.37], [-8.43, 5.17, 36.12], [-9.96, 6.88, 35.87], [-8.3, 5.28, 33.92], [-9.82, 0.2, 33.57], [-4.81, 6.54, 33.34], [-9.77, 0.45, 31.32], [-11.36, 2.18, 31.19], [-6.26, 4.56, 31.2], [-4.01, 3.43, 41.13], [-12.03, 3.44, 40.96], [-0.36, 5.16, 40.82], [-12.03, 3.44, 38.75], [-0.38, 5.17, 38.6], [-1.91, 3.44, 38.39], [-0.28, 5.17, 36.37], [-1.82, 3.44, 36.12], [-3.35, 5.16, 35.87], [-1.67, 3.29, 33.89], [-3.21, 4.93, 33.62], [-11.41, 5.46, 33.33], [-3.12, 4.65, 31.44], [-4.71, 6.31, 31.05], [-12.64, 3.96, 30.41], [-10.62, 1.71, 41.13], [-5.42, 1.71, 40.96], [-6.97, 3.44, 40.82], [-5.42, 1.71, 38.75], [-6.98, 3.44, 38.6], [-8.52, 1.71, 38.39], [-6.89, 3.44, 36.37], [-8.43, 1.71, 36.12], [-9.96, 3.43, 35.87], [-8.29, 1.85, 33.85], [-9.88, 3.69, 33.6], [-4.82, 3.09, 33.49], [-9.83, 3.8, 31.33], [-11.33, 5.63, 31.08], [-6.14, 0.99, 30.23]], "relaxed_positions_A": [[-3.92, 4.9, 6.87], [-3.07, 2.83, 7.79], [-6.15, 4.5, 7.72], [-0.67, 2.27, 7.42], [-3.38, 5.63, 9.21], [-6.56, 1.25, 9.31], [-0.77, 6.01, 9.32], [-4.27, 1.21, 9.3], [-0.72, 2.26, 11.22], [-6.58, 4.69, 11.32], [-3.26, 2.22, 11.38], [-4.03, 4.65, 11.48], [-6.6, 1.11, 13.38], [-3.29, 5.69, 13.38], [-4.07, 0.93, 13.38], [-1.02, 5.68, 13.38], [-4.04, 4.67, 15.28], [-3.27, 2.24, 15.39], [-6.58, 4.66, 15.44], [-0.74, 2.24, 15.55], [-3.3, 5.79, 17.45], [-6.6, 1.21, 17.45], [-0.76, 5.97, 17.45], [-4.32, 1.23, 17.45], [-0.74, 2.24, 19.35], [-6.58, 4.66, 19.46], [-3.27, 2.24, 19.51], [-4.04, 4.67, 19.62], [-6.6, 1.11, 21.52], [-3.29, 5.69, 21.52], [-4.07, 0.93, 21.52], [-1.02, 5.68, 21.52], [-4.04, 4.67, 23.41], [-3.27, 2.24, 23.53], [-6.58, 4.66, 23.57], [-0.74, 2.24, 23.69], [-3.43, 5.82, 25.6], [-6.59, 1.24, 25.59], [-0.86, 6.02, 25.55], [-4.32, 1.31, 25.58], [-0.63, 2.19, 27.51], [-7.05, 4.76, 27.72], [-2.93, 1.26, 27.79], [-4.41, 4.68, 27.71], [-4.92, 2.62, 29.1], [-4.22, 6.37, 29.2], [-1.44, 2.59, 30.98], [-1.34, 5.89, 29.91], [-10.53, 4.9, 6.87], [-9.68, 2.83, 7.79], [-12.76, 4.5, 7.72], [-7.28, 2.27, 7.42], [-9.98, 5.63, 9.21], [-13.17, 1.25, 9.31], [-7.38, 6.01, 9.32], [-10.88, 1.21, 9.3], [-7.33, 2.26, 11.22], [-13.18, 4.69, 11.32], [-9.87, 2.22, 11.38], [-10.64, 4.65, 11.48], [-13.21, 1.11, 13.38], [-9.9, 5.69, 13.38], [-10.68, 0.93, 13.38], [-7.63, 5.68, 13.38], [-10.65, 4.67, 15.28], [-9.88, 2.24, 15.39], [-13.19, 4.66, 15.44], [-7.35, 2.24, 15.55], [-9.91, 5.79, 17.45], [-13.21, 1.21, 17.45], [-7.37, 5.97, 17.45], [-10.93, 1.23, 17.45], [-7.35, 2.24, 19.35], [-13.19, 4.66, 19.46], [-9.88, 2.24, 19.51], [-10.65, 4.67, 19.62], [-13.21, 1.11, 21.52], [-9.9, 5.69, 21.52], [-10.68, 0.93, 21.52], [-7.63, 5.68, 21.52], [-10.65, 4.67, 23.41], [-9.88, 2.24, 23.53], [-13.19, 4.66, 23.57], [-7.35, 2.24, 23.69], [-10.07, 5.67, 25.7], [-13.16, 1.23, 25.56], [-7.49, 6.01, 25.57], [-10.9, 1.21, 25.55], [-7.26, 2.15, 27.58], [-0.4, 4.78, 27.67], [-9.52, 1.06, 27.8], [-10.99, 4.41, 27.74], [-11.66, 2.19, 29.05], [-10.93, 6.14, 29.19], [-8.05, 2.4, 31.01], [-7.99, 5.79, 30.0], [-3.81, 6.84, 41.04], [-11.82, 6.84, 40.87], [-0.15, 1.66, 40.73], [-11.82, 6.84, 38.65], [-0.17, 1.67, 38.5], [-1.7, 6.84, 38.3], [-0.07, 1.67, 36.27], [-1.61, 6.84, 36.02], [-3.14, 1.66, 35.77], [-1.56, 6.6, 33.8], [-3.19, 1.25, 33.58], [-11.3, 2.12, 33.43], [-3.28, 1.09, 31.33], [-4.82, 2.68, 31.29], [-12.94, 0.65, 31.14], [-10.42, 5.11, 41.04], [-5.21, 5.11, 40.87], [-6.76, 6.84, 40.73], [-5.22, 5.12, 38.65], [-6.78, 6.84, 38.5], [-8.31, 5.12, 38.3], [-6.68, 6.84, 36.27], [-8.22, 5.12, 36.02], [-9.75, 6.83, 35.77], [-8.17, 5.35, 33.79], [-9.75, 0.3, 33.53], [-4.69, 6.35, 33.39], [-9.8, 0.58, 31.29], [-11.44, 2.34, 31.25], [-6.28, 4.33, 31.17], [-3.81, 3.39, 41.04], [-11.82, 3.39, 40.87], [-0.15, 5.11, 40.73], [-11.82, 3.39, 38.65], [-0.17, 5.12, 38.5], [-1.7, 3.39, 38.3], [-0.07, 5.12, 36.27], [-1.61, 3.39, 36.02], [-3.14, 5.11, 35.77], [-1.56, 3.13, 33.7], [-3.12, 4.75, 33.52], [-11.3, 5.59, 33.38], [-3.16, 4.48, 31.29], [-4.72, 6.11, 31.09], [-12.84, 4.18, 30.98], [-10.42, 1.66, 41.04], [-5.21, 1.66, 40.87], [-6.76, 3.39, 40.73], [-5.22, 1.67, 38.65], [-6.78, 3.39, 38.5], [-8.31, 1.66, 38.3], [-6.68, 3.39, 36.27], [-8.22, 1.67, 36.02], [-9.75, 3.38, 35.77], [-8.17, 1.9, 33.7], [-9.79, 3.8, 33.55], [-4.68, 2.93, 33.46], [-9.87, 3.96, 31.28], [-11.34, 5.8, 31.11], [-6.28, 0.79, 30.96]], "largest_force_eV_per_A": 0.069}, "notes_on_the_results": {"warnings": ["The Fermi level has reached r²SCAN's own conduction band, whose carriers hold it back, so the barriers are less sure. The edges are read just behind the relaxed atoms.", "The joined cell has rearranged, moving an atom of S in AgCd₂GaS₄ by 3.4 Å, and another search could end elsewhere.", "The crystals have begun to react or mix, and the values include that. These atoms have lost at least half of their shortest bonds to their own crystal, and are bonded to the other: 2 Cd of AgCd₂GaS₄ (from S to Sc), 2 Ga of AgCd₂GaS₄ (from S to C), 3 S of AgCd₂GaS₄ (from Ga to Sc) and 1 S of AgCd₂GaS₄ (from Cd to Sc)."]}, "run_times": ["structure search with the learned potential PET-MAD and D3 (156 atoms): 516 s on 16 vCPUs (AMD EPYC).", "r²SCAN+rVV10 potentials and edges of a bulk crystal in our DFT code (16 atoms): 10 s on 16 vCPUs (AMD EPYC).", "HSE06 band edges of a bulk crystal in our DFT code (16 atoms): 14 s on 16 vCPUs (AMD EPYC).", "r²SCAN+rVV10 relaxation of a slab in our DFT code, 3 runs (60 to 156 atoms): 34 to 812 s each on 16 vCPUs (AMD EPYC, Intel Xeon).", "r²SCAN+rVV10 single point of a slab in our DFT code (156 atoms): 483 s on 60 vCPUs (Intel Xeon).", "r²SCAN+rVV10 single point of a slab in our DFT code, 2 runs (60 to 96 atoms): 83 to 250 s each on 16 vCPUs (Intel Xeon)."]}